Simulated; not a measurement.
{"film": "amorphous In–Ga–Zn oxide (In:Ga:Zn = 1:3:2)", "defect": "one H in an oxygen vacancy", "series": "Single H atoms in oxygen vacancies in amorphous In–Ga–Zn oxide (In:Ga:Zn = 1:3:2), from site to site", "method": "Plane-wave PAW DFT in our DFT code, at the one k-point (¼, ¼, ¼) and at the film's own fixed lattice. r²SCAN found the structures, with the middle of a smooth cutoff at 330 eV in the searches and then at 540 eV. HSE06, DD-PBE0 and HISS are single points at those structures, at 510 eV. DD-PBE0 has 1/ε∞ = 0.294 of exact exchange, by the film's calculated ε∞, and HISS is a double range-separated hybrid. An even number of electrons was relaxed without spin, and then tested for a lower magnetic state in r²SCAN, but in the hybrids only at saddles with a narrow gap. \"HSE06, relaxed\" is no single point, but has each structure converged again in HSE06. At each charge DFT relaxed starting structures about the site, and for a full shell that stayed there a learned potential proposed more. The lowest form at the site was taken, which needn't be the lowest in the cell. Where hops were searched, it then settled, step by step, into any lower minimum that it reaches with its electrons kept, either over less than 0.2 eV or, if that minimum is no hop away, by a way no higher than its lowest hop. Values are for the settled form unless they say otherwise. Only forms with the H on metal were searched, and a hydroxyl beside trapped electrons may lie lower. Further electrons count as the defect's if a metal within 4.2 Å of the H has a good share of them, so their trap may be a new bond beside it. Some starts at −1 moved metals or an O by 1 to 3 Å to make room for one, and how fast such a form arises is unknown. The learned potential followed up only the first round of those starts, and only where that gave a new or lower form. A hop moves an O or H by over 1.5 Å to another site, or changes what an H is bonded to. It keeps any trapped electrons at every minimum and saddle on its way, and in r²SCAN has a barrier back of at least 0.15 eV. Its barrier is r²SCAN's highest saddle over the start, with no zero-point energy or correction for images. Where it has several, those within 0.1 eV of that one were tested too, and some lower ones, as where its prefactor is large. Its rate adds the waiting time over any of them that lengthens the wait by a quarter or more in some method. An untested one may still be the slowest. A rate is along that one way, and counts no time in any minimum but the start. A hop's end may fall further. A single hop may be undone, so these aren't the activation energies of diffusion. Climbing-image nudged elastic bands (NEBs) ran towards the likeliest neighbouring minima. A saddle was sought at each hump, and any that converged was relaxed down both sides, until saddles, or NEBs with no hump, joined the two ends, or a few rounds had run. The lowest hops found are given, with each sort of end in turn. Rates are from harmonic transition-state theory with quantum modes and no thermal expansion, times Skodje and Truhlar's tunnelling factor for a parabolic barrier. A prefactor is one saddle's rate divided by exp(−barrier/kT), so it includes the zero-point energy, which the barrier leaves out. Every method's rate has r²SCAN's prefactor, in which any other mode within 15 cm⁻¹ of zero counts as 15. The modes are the whole cell's, at the lower cutoff. Structures and charges are r²SCAN's. In, Ga and Zn count as bonded to O within 2.65, 2.35 and 2.5 Å, and to H within 2.45, 2.2 and 2.25. A bond to O is broken or made if it passes that by 0.15 Å on both sides. Coordinates are in Å from the O, the vacant site, the H or the middle of two H.", "film's_making": "The film is modelled by 8 cubic, periodic and stoichiometric cells of 168 atoms, with no surface and no hydrogen of their own. A learned potential cooled each from a melt, at 10 K/ps from 1,900 to 700 K, at no pressure. r²SCAN relaxed the cells to zero pressure, though a cube keeps a shear stress of about 1 GPa, and aged them: it put a vacancy (neutral, and +2) or a proton at each O, or a hydride beside each metal atom, relaxed, undid that and relaxed again, and kept any form that was over 0.04 eV lower with no O–O or metal–metal bond. A wider search can still find lower ones. A sputtered or ALD film isn't made so, and its structure may differ.", "known_errors": "At 34 sites r²SCAN's search was repeated with twice the effort and another seed. Of their 50 lowest barriers, 37 stayed within 0.05 eV. The rest moved by a median of 24%, and three several-fold, mostly as the defect began in another form. At the full cutoff and with opposite finite differences, 12 hops' r²SCAN prefactors moved by 0.08 of a decade (root mean square; 20%), but the harmonic approximation itself wasn't tested. Converged again in cells eight times as large, in r²SCAN at the lower cutoff, 61 barriers moved by 0.10 eV (root mean square; 12% of their mean), and most where the defect rearranges the film widely. Nine more had saddles whose filled level lay over r²SCAN's conduction edge or within 0.3 eV of it, and at least four of those ionised. Even with their electrons kept at the defect, the nine fell by 25% on average (17% in HSE06 at those structures), and two by over 75%. At the same structures, 31 r²SCAN barriers differed in VASP by 0.05 eV (root mean square; 6%). Against the RPA at the same structures, 36 barriers of defects with H were on average 12% lower in r²SCAN, and 7 to 8% in HSE06 and DD-PBE0, while HISS's scattered by 12%. For 24 of bare vacancies, the root mean square difference was 5% in HSE06 and DD-PBE0, 10% in r²SCAN and 14% in HISS.", "lab_check": "We found no measured barrier or rate that is known to be this defect's, so these values are unchecked. Models of films' anneals and transistors' drift that were built on like calculations have missed their tests against measurements.", "cell": {"atoms": "In12 Ga36 Zn24 O96", "side_Å": 12.93, "film's_density_g/cm³": 5.48}, "site": "cell 7, site 155 (Ga3Zn), an O that was chosen at random, apart from its cell's others", "charges": [{"charge": "+1", "start": {"vacant_O_site_in_the_perfect_film": {"its_metals_(and_how_many_O_each_has)": "Ga at 1.88 Å (5 O), Ga at 2.04 Å (5 O), Ga at 2.07 Å (5 O), Zn at 2.21 Å (5 O)", "Bader_charge_e": -1.34, "electron's_potential_energy_over_the_mean_at_O_eV": 0.2}, "hydrogen_is": "H on metal", "hydrogen": [{"nearest_O_Å": 2.451, "its_metals": "Ga at 1.62 Å (4 O)", "Bader_charge_e": -0.48}]}, "search": "36 relaxations at neighbouring places, 21 NEBs and 29 saddles", "ionising": "It can give electrons to the conduction band, as it becomes a hydroxyl. In r²SCAN the lowest such way found has its top 1.58 eV over the start. That is only an upper bound, and has no rate, since the band lies well over its true edge at this k-point.", "hops": [{"hop": "H moves among the metals", "saddles_on_the_way": 1, "H_moves_Å": [2.69], "film's_change": {"furthest_move": "Zn by 0.75 Å", "move_over_0.5_Å": "1 Zn and 1 O", "bonds_broken": "1 Zn–O"}, "saddle": {"its_unstable_mode_moves_most": "H", "hydrogen": [{"nearest_O_Å": 2.287, "its_metals": "Zn at 1.99 Å (4 O), In at 2.04 Å (5 O)", "Bader_charge_e": -0.48}], "atoms_within_3.5_Å_of_the_moving_H_xyz": "H 0.00 0.00 0.00; Zn 1.70 -0.07 1.03; In -1.43 -0.05 -1.45; Ga -0.87 1.78 1.04; O 1.05 1.84 0.86; O -1.91 -1.43 0.20; O -1.57 1.92 -0.62; O 0.99 -1.98 1.30; Ga -0.83 -2.14 1.51; O -0.05 -1.05 -2.84; O 0.61 1.66 -2.63; In 1.26 2.76 -1.07; O -1.89 1.11 2.49; O 3.39 0.31 0.16", "imaginary_wavenumber_cm⁻¹": 240}, "end": {"hydrogen_is": "H on metal", "hydrogen": [{"nearest_O_Å": 2.52, "its_metals": "Zn at 1.74 Å (3 O), In at 1.99 Å (5 O)", "Bader_charge_e": -0.46}]}, "end_over_the_start_eV": {"r²SCAN": 1.15, "HSE06": 1.2, "DD-PBE0": 1.21, "HISS": 1.25, "HSE06, relaxed": 1.2}, "barrier_eV": {"r²SCAN": 1.31, "HSE06": 1.33, "DD-PBE0": 1.34, "HISS": 1.42, "HSE06, relaxed": 1.32}, "barrier's_range_across_methods": {"eV": 0.11, "percent_of_their_mean": 9}, "zero-point_change_eV": -0.06, "rates": {"100 °C": {"prefactor_THz": 290.0, "log10_of_the_rate_per_second": {"r²SCAN": -3.2, "HSE06": -3.5, "DD-PBE0": -3.7, "HISS": -4.7, "HSE06, relaxed": -3.4}, "range_in_decades": 1.5, "H's_rate_over_D's": 1.7}, "250 °C": {"prefactor_THz": 220.0, "log10_of_the_rate_per_second": {"r²SCAN": 1.8, "HSE06": 1.5, "DD-PBE0": 1.4, "HISS": 0.7, "HSE06, relaxed": 1.6}, "range_in_decades": 1.1, "H's_rate_over_D's": 1.4}, "400 °C": {"prefactor_THz": 190.0, "log10_of_the_rate_per_second": {"r²SCAN": 4.5, "HSE06": 4.3, "DD-PBE0": 4.2, "HISS": 3.6, "HSE06, relaxed": 4.4}, "range_in_decades": 0.9, "H's_rate_over_D's": 1.3}}}, {"hop": "from H on metal to a hydroxyl", "saddles_on_the_way": 1, "H_moves_Å": [2.14], "film's_change": {"furthest_move": "O by 0.80 Å", "move_over_0.5_Å": "1 O", "bonds_made": "1 Ga–O"}, "saddle": {"its_unstable_mode_moves_most": "H", "hydrogen": [{"nearest_O_Å": 1.214, "next_O_Å": 2.65, "between_those_O_Å": 2.74, "nearest_O's_metals": "Ga at 1.90 Å (4 O), Ga at 1.95 Å (4 O), In at 2.46 Å (6 O)", "Bader_charge_e": 0.21}], "atoms_within_3.5_Å_of_the_moving_H_xyz": "H 0.00 0.00 0.00; O -0.10 -1.11 -0.49; Ga 0.68 1.76 0.23; Ga 0.91 -1.93 0.97; In -0.15 0.39 -2.44; O -0.34 -1.38 2.23; O 0.47 2.26 -1.65; Ga -1.61 -2.10 -1.08; O -0.60 1.72 2.31; O 2.67 -1.68 0.54; O 2.66 1.80 0.00; Ga -0.17 0.16 3.21; O -1.57 -1.22 -2.69", "imaginary_wavenumber_cm⁻¹": 1172}, "end": {"hydrogen_is": "a hydroxyl", "hydrogen": [{"nearest_O_Å": 0.991, "next_O_Å": 2.66, "between_those_O_Å": 2.67, "nearest_O's_metals": "Ga at 1.89 Å (4 O), Ga at 1.95 Å (5 O)", "Bader_charge_e": 0.51}], "trapped_electrons": {"of_the_highest_filled_level": "Ga with 4 O has 17% (and gains 0.70 e), In with 5 O has 9% (and gains 0.35 e)", "closest_of_those_metals": "Ga–In at 2.80 Å, against 3.36 in the perfect film"}}, "end_over_the_start_eV": {"r²SCAN": 1.22, "HSE06": 1.27, "DD-PBE0": 1.35, "HISS": 1.61, "HSE06, relaxed": 1.26}, "barrier_eV": {"r²SCAN": 1.44, "HSE06": 1.55, "DD-PBE0": 1.63, "HISS": 1.84, "HSE06, relaxed": 1.55}, "barrier's_range_across_methods": {"eV": 0.4, "percent_of_their_mean": 25}, "zero-point_change_eV": -0.1, "rates": {"100 °C": {"prefactor_THz": 730.0, "log10_of_the_rate_per_second": {"r²SCAN": -4.6, "HSE06": -6.1, "DD-PBE0": -7.2, "HISS": -10.0, "HSE06, relaxed": -6.1}, "range_in_decades": 5.4, "H's_rate_over_D's": 2.8}, "250 °C": {"prefactor_THz": 290.0, "log10_of_the_rate_per_second": {"r²SCAN": 0.6, "HSE06": -0.5, "DD-PBE0": -1.3, "HISS": -3.2, "HSE06, relaxed": -0.5}, "range_in_decades": 3.8, "H's_rate_over_D's": 2.1}, "400 °C": {"prefactor_THz": 190.0, "log10_of_the_rate_per_second": {"r²SCAN": 3.5, "HSE06": 2.7, "DD-PBE0": 2.1, "HISS": 0.5, "HSE06, relaxed": 2.7}, "range_in_decades": 3.0, "H's_rate_over_D's": 1.8}}}, {"hop": "from H on metal to a hydroxyl", "saddles_on_the_way": 2, "at_the_highest": "H turns on its O", "H_moves_Å": [2.88], "film's_change": {"furthest_move": "O by 1.23 Å", "move_over_0.5_Å": "3 O, 1 In, 1 Ga and 1 Zn", "bonds_broken": "1 In–O"}, "saddle": {"its_unstable_mode_moves_most": "H", "hydrogen": [{"nearest_O_Å": 0.984, "next_O_Å": 2.19, "between_those_O_Å": 2.88, "nearest_O's_metals": "Ga at 1.94 Å (4 O), In at 2.23 Å (4 O), Zn at 2.25 Å (4 O)", "Bader_charge_e": 0.51}], "atoms_within_3.5_Å_of_the_moving_H_xyz": "H 0.00 0.00 0.00; O -0.64 -0.01 0.74; Ga 0.35 0.02 -2.01; O 0.66 1.76 -1.13; Ga -0.38 -1.86 1.27; Zn -0.69 2.19 0.26; In -2.57 -0.32 -0.33; O 2.07 0.55 1.95; O 1.33 -1.93 1.92; Zn 2.59 1.42 -0.70; O -0.62 -3.12 0.00; O 2.32 0.00 -2.18; Zn 0.87 -0.17 3.18; O 0.32 2.83 1.78; O -1.56 -1.64 2.60; Ga 3.00 -0.98 1.43", "imaginary_wavenumber_cm⁻¹": 116}, "end": {"hydrogen_is": "a hydroxyl", "hydrogen": [{"nearest_O_Å": 1.02, "next_O_Å": 1.54, "between_those_O_Å": 2.54, "nearest_O's_metals": "Ga at 1.89 Å (4 O), Zn at 2.12 Å (4 O)", "Bader_charge_e": 0.62}], "trapped_electrons": {"of_the_highest_filled_level": "Ga with 3 O has 18% (and gains 0.60 e), In with 3 O has 17% (and gains 0.58 e)", "closest_of_those_metals": "Ga–In at 2.79 Å, against 3.83 in the perfect film"}}, "end_over_the_start_eV": {"r²SCAN": 0.82, "HSE06": 0.84, "DD-PBE0": 0.91, "HISS": 1.11, "HSE06, relaxed": 0.84}, "barrier_eV": {"r²SCAN": 1.57, "HSE06": 1.66, "DD-PBE0": 1.72, "HISS": 1.88, "HSE06, relaxed": 1.65}, "barrier's_range_across_methods": {"eV": 0.31, "percent_of_their_mean": 19}, "zero-point_change_eV": 0.05, "rates": {"100 °C": {"prefactor_THz": 1.9, "log10_of_the_rate_per_second": {"r²SCAN": -8.9, "HSE06": -10.1, "DD-PBE0": -10.9, "HISS": -13.1, "HSE06, relaxed": -10.0}, "range_in_decades": 4.3, "H's_rate_over_D's": 0.5}, "250 °C": {"prefactor_THz": 4.2, "log10_of_the_rate_per_second": {"r²SCAN": -2.5, "HSE06": -3.3, "DD-PBE0": -3.9, "HISS": -5.5, "HSE06, relaxed": -3.3}, "range_in_decades": 3.0, "H's_rate_over_D's": 0.6}, "400 °C": {"prefactor_THz": 6.4, "log10_of_the_rate_per_second": {"r²SCAN": 1.1, "HSE06": 0.4, "DD-PBE0": 0.0, "HISS": -1.3, "HSE06, relaxed": 0.4}, "range_in_decades": 2.4, "H's_rate_over_D's": 0.7}}}]}], "note_on_the_runs": "A run of rough relaxations has up to four, with the time of all and the steps of the longest.", "run_times": ["rough r²SCAN relaxations of a search, in our DFT code, 9 runs (168 atoms): 336 to 617 s each on 8 vCPUs (AMD EPYC, Intel Xeon).", "rough r²SCAN bands, with their saddles and descents, in our DFT code, 21 runs (168 atoms): 145 to 2,346 s each on 8 vCPUs (AMD EPYC, Intel Xeon).", "r²SCAN saddle search and single point, in our DFT code, 4 runs (168 atoms): 255 to 302 s each on 8 vCPUs (AMD EPYC).", "single points in HSE06, DD-PBE0, HISS, with the search for lower states, in our DFT code, 5 runs (168 atoms): 42 to 55 s each on one H200.", "HSE06 saddle search and single point, in our DFT code, 3 runs (168 atoms): 29 to 32 s each on one H200.", "r²SCAN relaxation and single point, in our DFT code, 3 runs (168 atoms): 233 to 305 s each on 8 vCPUs (AMD EPYC).", "HSE06 relaxation and single point, in our DFT code, 3 runs (168 atoms): 20 to 28 s each on one H200.", "the whole cell's rough r²SCAN force constants, by finite differences, in our DFT code, 4 runs (168 atoms): 178 to 186 s each on one H200.", "single points in HSE06, DD-PBE0, HISS, with the search for lower states, in our DFT code (168 atoms): 46 s on one H100."]}